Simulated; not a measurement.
{"material": "amorphous La₄₆Si₃₀Al₂₄ oxide", "family": "silicate, aluminate and oxynitride glasses", "design": {"Al": 24, "Mg": 0, "Sr": 0, "La": 46, "Y": 0, "Sc": 0, "Ta": 0, "Ti": 0, "nitrogen": 0}, "nominal_atomic_percent": {"La": 17.36, "Si": 11.32, "Al": 9.06, "O": 62.26}, "method": "One small cell of this glass, which a learned potential quenched from the melt. r²SCAN in the DFT code relaxed the atoms without spin, in a cell whose volume the potential had set, and HSE06 was run on the result. A gap lies between a cell's highest filled and lowest empty levels at Γ, so tail and defect states count. The formation energy is from the elements' crystals and O₂ and N₂ molecules, with no correction. The quench is many orders of magnitude faster than any real melt's, and the glass has no hydrogen or pores, so a deposited film may be denser or lighter. This composition may crystallise or unmix when it is really melted.", "check_against_measurements": "None of these values has been checked against measurements.", "atoms_in_the_cell": {"Al": 7, "La": 15, "O": 51, "Si": 9}, "shows_crystalline_order": false, "formation_energy_ev_per_atom": -3.398, "r2scan_gap_ev": 4.202, "hse06_gap_ev": 5.349, "relaxation": {"converged": true, "steps": 7, "energy_change_ev": -0.119, "largest_force_left_ev_per_angstrom": 0.037}, "structure_from_the_learned_potential": {"cubic_cell_side_angstrom": 10.646, "positions_angstrom": {"Al": [[3.811, 9.989, 0.113], [0.725, 3.427, 6.652], [6.781, 3.496, 4.059], [2.724, 9.191, 4.971], [2.067, 6.528, 2.924], [4.92, 5.424, 3.219], [4.783, 1.265, 8.289]], "La": [[7.045, 10.192, 9.915], [9.569, 8.666, 2.992], [4.033, 2.467, 5.32], [10.103, 3.761, 3.345], [3.436, 6.003, 5.835], [0.253, 0.792, 0.646], [5.526, 8.644, 2.893], [7.566, 0.371, 5.742], [7.513, 5.603, 1.314], [0.149, 8.666, 7.667], [7.33, 6.557, 5.521], [7.583, 3.396, 8.626], [0.511, 4.823, 10.531], [4.763, 6.889, 9.984], [4.758, 2.797, 0.841]], "O": [[9.553, 7.395, 5.215], [4.046, 2.837, 8.002], [5.285, 8.887, 8.471], [2.51, 7.998, 3.745], [7.669, 7.632, 2.744], [1.803, 6.682, 1.188], [1.243, 6.998, 6.268], [2.783, 8.634, 10.294], [8.787, 7.61, 7.921], [0.575, 0.322, 8.9], [0.589, 2.088, 5.307], [9.682, 10.59, 4.563], [5.317, 6.852, 4.314], [0.64, 7.326, 9.6], [7.002, 10.471, 3.43], [1.357, 10.091, 5.645], [9.7, 5.243, 1.641], [0.435, 2.903, 1.312], [3.634, 10.42, 4.029], [1.46, 3.851, 8.319], [3.126, 4.081, 10.254], [5.912, 4.03, 2.551], [8.028, 4.738, 4.183], [9.075, 10.525, 7.573], [5.269, 9.147, 0.584], [8.011, 2.278, 3.064], [4.306, 0.731, 9.852], [5.154, 6.42, 1.648], [3.178, 5.283, 3.337], [7.167, 7.193, 10.012], [3.679, 5.512, 8.16], [8.997, 1.442, 9.731], [6.528, 1.095, 1.101], [6.453, 2.277, 5.318], [0.463, 8.982, 1.098], [6.273, 9.036, 5.978], [5.248, 4.44, 4.889], [6.535, 1.281, 8.359], [0.584, 6.053, 3.785], [7.041, 5.672, 7.749], [9.947, 2.48, 7.53], [2.895, 0.132, 1.39], [6.332, 4.093, 10.333], [8.942, 5.291, 9.477], [4.531, 0.259, 6.861], [8.846, 0.023, 1.627], [1.235, 0.606, 3.278], [3.522, 2.126, 2.975], [2.389, 3.886, 5.983], [10.395, 4.783, 5.902], [3.657, 8.529, 6.314]], "Si": [[8.038, 6.496, 8.794], [7.6, 0.871, 2.314], [9.864, 1.08, 8.377], [2.857, 0.675, 2.895], [3.079, 4.049, 8.616], [4.972, 9.295, 6.937], [0.107, 6.287, 5.348], [0.502, 0.562, 4.793], [1.39, 7.968, 0.234]]}}, "structure_relaxed_by_dft": {"cubic_cell_side_angstrom": 10.646, "positions_angstrom": {"Al": [[3.797, 9.987, 0.123], [0.747, 3.454, 6.659], [6.785, 3.456, 4.039], [2.707, 9.194, 4.943], [2.087, 6.549, 2.905], [4.896, 5.382, 3.224], [4.778, 1.26, 8.287]], "La": [[7.006, 10.212, 9.928], [9.566, 8.649, 3.009], [4.014, 2.439, 5.33], [10.132, 3.782, 3.321], [3.461, 5.989, 5.843], [0.246, 0.779, 0.637], [5.498, 8.609, 2.937], [7.567, 0.351, 5.718], [7.506, 5.541, 1.319], [0.132, 8.682, 7.666], [7.346, 6.516, 5.486], [7.597, 3.402, 8.612], [0.497, 4.824, 10.512], [4.697, 6.875, 10.043], [4.737, 2.791, 0.844]], "O": [[9.56, 7.408, 5.291], [4.044, 2.829, 8.009], [5.259, 8.875, 8.446], [2.61, 8.006, 3.696], [7.675, 7.597, 2.841], [1.829, 6.678, 1.163], [1.269, 6.997, 6.281], [2.742, 8.664, 10.301], [8.763, 7.738, 8.127], [0.606, 0.35, 8.907], [0.598, 2.066, 5.346], [9.67, 10.617, 4.509], [5.324, 6.793, 4.333], [0.647, 7.303, 9.588], [6.989, 10.47, 3.414], [1.322, 10.058, 5.612], [9.728, 5.255, 1.657], [0.419, 2.91, 1.277], [3.617, 10.444, 4.027], [1.504, 3.873, 8.311], [3.15, 4.103, 10.267], [5.895, 4.002, 2.538], [8.014, 4.727, 4.125], [9.17, 10.596, 7.471], [5.24, 9.129, 0.614], [8.027, 2.268, 3.036], [4.332, 0.706, 9.852], [5.149, 6.408, 1.675], [3.156, 5.278, 3.33], [7.074, 7.126, 10.065], [3.752, 5.491, 8.163], [8.996, 1.417, 9.696], [6.525, 1.101, 1.1], [6.488, 2.26, 5.321], [0.424, 8.946, 1.089], [6.247, 9.033, 5.953], [5.224, 4.388, 4.879], [6.53, 1.262, 8.355], [0.582, 6.153, 3.778], [7.116, 5.697, 7.733], [9.994, 2.551, 7.592], [2.886, 0.166, 1.381], [6.333, 4.031, 10.33], [8.912, 5.317, 9.547], [4.53, 0.272, 6.849], [8.833, 0.004, 1.604], [1.223, 0.62, 3.268], [3.492, 2.153, 2.976], [2.386, 3.908, 5.931], [10.408, 4.804, 5.867], [3.659, 8.538, 6.271]], "Si": [[8.013, 6.52, 8.854], [7.603, 0.858, 2.303], [9.908, 1.106, 8.36], [2.842, 0.695, 2.898], [3.109, 4.059, 8.634], [4.954, 9.302, 6.92], [0.135, 6.314, 5.355], [0.492, 0.566, 4.784], [1.366, 7.957, 0.224]]}}, "run_times": ["a learned potential's quench at 7 K/ps in LAMMPS, 4 melts to a run, 4 runs (400 to 403 atoms): 3,767 to 4,272 s each on 4 vCPUs (AMD EPYC).", "a learned potential's quench of 6 small cells in LAMMPS (82 atoms): 249 s on 4 vCPUs (AMD EPYC).", "r²SCAN relaxation, 6 runs (77 to 82 atoms): 39 to 71 s each on 16 vCPUs (AMD EPYC, Intel Xeon).", "r²SCAN single point, 6 runs (77 to 82 atoms): 8 to 17 s each on 16 vCPUs (AMD EPYC, Intel Xeon).", "HSE06 single point, 6 runs (77 to 82 atoms): 15 to 27 s each on 16 vCPUs (AMD EPYC, Intel Xeon)."]}